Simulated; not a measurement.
{"series": "Core-level shifts of the host's atoms around a guest on a site of In next to Mo on a site of In in bixbyite In₂O₃", "what_changes": "the guest and the charge, and with them at times the shape or the kind of site", "about": "These values are gathered from the members' own records, and the series may have further members that aren't given here. A pair of members is compared in the methods that have both. The methods disagree on it if two put it in opposite orders, each by more than any stated margin, and it's otherwise too close to tell if one is within that margin. Signs are counted likewise. A percentage is null where the mean size is within the margin. Agreement between methods doesn't show that they're right.", "quantities": [{"quantity": "the O 1s shift of any O that is bonded to H, or else of the defect's own O, or else of the one whose bonds it changes most, or if our count of bonds finds none, of the one within 5.5 Å that has the largest initial-state shift, against its own site in the perfect crystal (or, if it's on none, the mean of the sites), in eV", "methods_and_checks": ["Each is a ΔSCF shift in VASP, with a whole core hole, on r²SCAN's structure in a cell of 160 sites, and is positive for a higher binding energy. A small v is a vacancy. This method missed its lab check: r²SCAN's shifts of hosts' atoms were a mean 56% off those measured for the same bonds at surfaces, at interfaces and in films, mostly too large at charged defects and too small at neutral ones, and its shifts of guests were 89% off. That of Si–H in silicon had the wrong sign, and no metal's line was checked."], "members": [{"member": "Al_In–Mo_In(+3)", "note": "The O is on or near a site of its own, 1.8 Å from the nearest part of the defect, and has 1 Mo at 1.82 Å and 2 In at 2.36 to 2.39 Å. The site of In that holds Al is of kind 1 of 2, which has 6 O at 2.18 Å in the perfect crystal. The site of In that holds Mo is of kind 2 of 2, which has 6 O at 2.13 to 2.23 Å in the perfect crystal.", "r²SCAN": 1.82, "HSE06": 1.91, "PBEsol": 1.68}, {"member": "Ga_In–Mo_In(+3)", "note": "The O is on or near a site of its own, 1.8 Å from the nearest part of the defect, and has 1 Mo at 1.81 Å and 2 In at 2.30 to 2.39 Å. The site of In that holds Ga is of kind 2 of 2, which has 6 O at 2.13 to 2.23 Å in the perfect crystal. The site of In that holds Mo is of kind 2 of 2, which has 6 O at 2.13 to 2.23 Å in the perfect crystal.", "r²SCAN": 1.79, "HSE06": 1.88, "PBEsol": 1.64}, {"member": "Mg_In–Mo_In(+2)", "note": "The O is on or near a site of its own, 1.8 Å from the nearest part of the defect, and has 1 Mo at 1.82 Å and 2 In at 2.33 to 2.43 Å. The site of In that holds Mg is of kind 1 of 2, which has 6 O at 2.18 Å in the perfect crystal. The site of In that holds Mo is of kind 2 of 2, which has 6 O at 2.13 to 2.23 Å in the perfect crystal.", "r²SCAN": 1.55, "HSE06": 1.64, "PBEsol": 1.42}], "agreement": {"margin": 0.1, "all methods": {"on_each_member's_sign": {"agree": 3, "disagree": 0}, "on_each_pair's_order": {"agree": 2, "disagree": 0, "too_close_to_tell": 1}}, "HSE06 against r²SCAN": {"on_each_member's_sign": {"agree": 3, "disagree": 0}, "on_each_pair's_order": {"agree": 2, "disagree": 0, "too_close_to_tell": 1}, "mean_difference": 0.09, "mean_absolute_difference_as_percent_of_the_mean_size": 5.2, "mean_absolute_difference_in_changes_between_members_as_percent_of_their_mean_size": 0.0}, "PBEsol against r²SCAN": {"on_each_member's_sign": {"agree": 3, "disagree": 0}, "on_each_pair's_order": {"agree": 2, "disagree": 0, "too_close_to_tell": 1}, "mean_difference": -0.14, "mean_absolute_difference_as_percent_of_the_mean_size": 8.1, "mean_absolute_difference_in_changes_between_members_as_percent_of_their_mean_size": 7.4}}}]}